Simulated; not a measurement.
{"formula": "Hf6RhIr5", "space_group": "C2/m", "property": "plasma frequency and Fermi velocity", "method": {"name": "r²SCAN", "program": "The DFT code and BoltzTraP2 26.3.1", "known_error": "In our tests on 28 metals, its plasma frequencies missed the measured ones by 13% in the median and were mostly too high, most of all in the magnets Fe and FeSn, at 1.7 and 2.6 times the measured."}, "notes": ["BoltzTraP2 interpolated the bands from 5878 irreducible k-points. The sums over the Fermi surface are at 300 K, without spin–orbit coupling. The plasma frequency is Drude's, unscreened. All electrons are taken to have one mean free path λ, which isn't calculated. Correlations that make electrons heavier are left out."], "structure": {"cell": {"a": 15.476, "b": 4.386, "c": 6.437, "beta": 102.03}, "sites": [["Hf", "4i", 0.1764, 0, 0.3391], ["Hf", "4i", 0.1757, 0, 0.8371], ["Hf", "4i", 0.5002, 0, 0.2495], ["Rh", "2a", 0, 0, 0], ["Ir", "2c", 0, 0, 0.5], ["Ir", "4i", 0.356, 0, 0.4279], ["Ir", "4i", 0.3556, 0, 0.9278]], "relaxed_in": "r²SCAN", "starting_structure": "a guess, made by putting other elements into another crystal's structure, and relaxing or resizing it with learned potentials"}, "values": {"plasma_frequency_eV": 3.39, "rms_fermi_velocity_1e5_m_per_s": 4.85, "resistivity_times_mean_free_path_1e-16_ohm_m2": 22.1, "lowest_plasma_frequency_eV": 2.33, "highest_plasma_frequency_eV": 4.0, "resistivity_times_mean_free_path_along_best_axis_1e-16_ohm_m2": 15.4, "resistivity_times_mean_free_path_along_worst_axis_1e-16_ohm_m2": 45.6}, "ground_state": {"method": "r²SCAN", "program": "dft", "energy_above_hull_meV_per_atom": 3, "magnetic_order": "none"}, "notes_on_the_results": {"notes": ["The plasma frequency is 4.00 eV at 2° from c, 3.63 along b and 2.33 at 2° from the normal to the bc plane, with a root mean square of 3.39. On their own k-mesh, these sums have 0.33 states per eV and atom at the Fermi level.", "The resistivity times λ is 15.4 × 10⁻¹⁶ Ω m² along c, 20.5 along b and 45.6 normal to the bc plane, with a harmonic mean of 22.1."]}, "run_times": {"this_property": ["r²SCAN single point with band energies, 16 runs (12 atoms, 225 k-points): from 20 s to 82 s (both of those: bands at 320 k-points) on 16 vCPUs, summing to 12 min.", "BoltzTraP2, band interpolation and Boltzmann transport, 4 runs (12 atoms, 7 bands): from 4 s (104 irreducible k-points) to 21 s (2,093 irreducible k-points) on 4 vCPUs (AMD EPYC), summing to 36 s.", "BoltzTraP2, band interpolation and Boltzmann transport (12 atoms, 7 bands, 5,878 irreducible k-points): 92 s on 32 vCPUs (Intel Xeon).", "Together these used 4.0 vCPU-hours."]}}